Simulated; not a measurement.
{"material": "Pnnm OsP₂(010) on P6₃/mmc MoSe₂(0001)", "family": "junctions of semiconductors and insulators", "design": {"substrate": "MoSe2", "film": "OsP2", "fit": 1}, "method": "One abrupt interface between two stoichiometric slabs in vacuum, at 0 K, with the film strained to the substrate. Indices are on the axes of each space group's standard setting. Each crystal was relaxed beforehand in r²SCAN+rVV10 in VASP. The learned potential PET-MAD ranked its faces and endings, and with D3 chose the arrangement, and but for magnetic metals and some other magnets set the film's thinning and inner displacements and each slab's far face, which DFT holds as they are. r²SCAN+rVV10 in our DFT code (PAW, 480 eV, dipole correction) relaxed up to 6 Å on each side of the interface, and the same atoms of each slab alone, for up to three pairs of endings. The values are those of the pair with the highest work of separation less the cost of its two cuts, which is the potential's less what the bare slabs gain in DFT. Band edges are those of the unstrained bulk crystals in HSE06, plus any spin–orbit shift from r²SCAN in VASP, lined up by the atoms' potentials in each slab's middle, and followed to the interface along any field there.", "check_against_measurements": {"summary": "The valence offsets were compared with published measurements on 103 pairs, whatever face was measured, and the conduction offsets on 40, many of them derived from measured gaps. They were 0.91 and 0.93 eV off (root mean square). Half of the valence offsets were within 0.38 eV, but 19 missed by over 1 eV, and the worst by 3.9 eV. Sorted afterwards, those with a face that is said to be made neutral by a partly filled plane, or with a warning of a field, did no better than predicting no change, and those with a gap of over 6 eV were about 1.2 eV off. The work and the dipole are unchecked. About a fifth of the library was added after this comparison: most of its magnets, ordered alloys and semimetals, every crystal of over 24 atoms, and those with Pr, Nd or a noble gas.", "properties": {"valence offset": {"bar": "missed, with a mean error in a change of 0.92 eV, against a bar of 0.35 and 1.76 for predicting no change", "least_change_taken_as_resolved": "0.95 eV"}, "conduction offset": {"bar": "missed, with a mean error in a change of 0.70 eV, against a bar of 0.35 and 1.42 for predicting no change", "least_change_taken_as_resolved": "0.95 eV"}}}, "warnings": ["Nothing tests how far the two crystals would react in time, or whether this interface could be grown. Other faces, endings or oxygen contents can give very different values."], "substrate": {"formula": "MoSe2", "space_group": "P6_3/mmc", "lattice_lengths_A": [3.31, 3.31, 13.126], "face": "(0001)", "cells_in_the_ending": 1, "outer_planes_before_relaxing": "Se, Mo at 1.7 Å", "on_the_relaxed_bare_face": "each element's outermost atom lies at a depth of 0.0 Å for Se and 1.7 Å for Mo", "hse06_gap_eV": 1.4, "r2scan_rvv10_gap_without_spin_orbit_coupling_eV": 1.0, "spin_orbit_coupling_included": true, "bare_ionisation_energy_eV": 5.4, "bare_electron_affinity_eV": 4.0}, "film": {"formula": "OsP2", "space_group": "Pnnm", "lattice_lengths_A": [5.088, 5.895, 2.931], "face": "(010)", "cells_in_the_ending": 1, "outer_planes_before_relaxing": "P, Os at 0.7 Å, P at 1.5 Å, P at 2.9 Å", "on_the_relaxed_bare_face": "each element's outermost atom lies at a depth of 0.0 Å for P and 1.0 Å for Os", "note": "The lattice lengths are the unstrained crystal's, and the bare levels the strained film's.", "hse06_gap_eV": 1.38, "r2scan_rvv10_gap_without_spin_orbit_coupling_eV": 0.92, "spin_orbit_coupling_included": true, "bare_ionisation_energy_eV": 6.18, "bare_electron_affinity_eV": 4.8}, "fit": "2 cells of OsP₂(010) on 3 of MoSe₂(0001), with [101] along [1-100], in 28.5 Å² and 84 atoms; the film is strained by −2.2% and −2.4% in the plane and +0.7% along its normal", "values": {"valence_offset_eV": -0.66, "conduction_offset_eV": -0.68, "work_of_separation_J_per_m2": 0.42, "shortest_distance_across_A": 3.22, "interface_dipole_eV": 0.12, "alignment": "staggered (type II), with the lower conduction edge in OsP₂ and the higher valence edge in MoSe₂"}, "standard_errors": {}, "definitions": {"valence_offset_eV": "The film's valence edge less the substrate's.", "conduction_offset_eV": "The film's conduction edge less the substrate's.", "work_of_separation_J_per_m2": "The energy to part the interface into two relaxed slabs, with the film still strained.", "shortest_distance_across_A": "The shortest distance between an atom of the substrate and one of the film.", "interface_dipole_eV": "How far joining raises the film's levels against the substrate's, from where a common vacuum level puts them."}, "search": ["the learned potential PET-MAD, with D3's dispersion, relaxed 32 placings, and has a work of separation of 0.59 J/m² for this one", "MoSe₂ ends, before relaxing and in one cell of its face, in Se, Mo at 1.7 Å", "OsP₂ ends, before relaxing and in one cell of its face, in P, Os at 0.7 Å, P at 1.5 Å, P at 2.9 Å"], "other_endings": [], "bonding": "shortest distance across 3.22 Å (P–Se, the film's atom first); contacts within 1.17 times their covalent radii and 0.7 Å of both atoms' shortest: none", "structure": {"cell_A": [[0.0, 5.733, 0.0], [-4.965, -2.867, 0.0], [0.0, 0.0, 61.44]], "symbols": "Se Mo Se Se Mo Se Se Mo Se Se Mo Se Se Mo Se Se Mo Se Se Mo Se Se Mo Se Se Mo Se Se Mo Se Se Mo Se Se Mo Se P Os P P Os P P Os P P Os P P Os P P Os P P Os P P Os P P Os P P Os P P Os P P Os P P Os P P Os P P Os P P Os P", "substrate_atoms": 36, "positions_from_the_learned_potential_A": [[-1.65, 0.96, 6.69], [-3.31, 1.91, 8.35], [-1.65, 0.95, 10.0], [-3.31, 1.91, 13.28], [-1.66, 0.96, 14.94], [-3.31, 1.91, 16.6], [-1.66, 0.96, 19.84], [-3.31, 1.91, 21.5], [-1.66, 0.96, 23.16], [-3.3, 1.91, 26.42], [-1.63, 0.95, 28.07], [-3.3, 1.91, 29.66], [-3.31, 3.82, 6.69], [-4.96, -0.96, 8.35], [-3.31, 3.82, 10.0], [0.0, 1.91, 13.28], [-3.31, -1.91, 14.94], [0.0, 1.91, 16.6], [-3.31, -1.91, 19.84], [0.0, 1.91, 21.5], [-3.31, -1.91, 23.16], [-4.95, -0.96, 26.41], [-3.28, 3.83, 28.06], [-4.94, -0.97, 29.72], [-4.96, 0.96, 6.69], [-1.65, 4.78, 8.35], [-4.96, 0.95, 10.0], [-1.66, 4.78, 13.28], [0.0, 3.82, 14.94], [-1.66, 4.78, 16.6], [0.0, 3.82, 19.84], [-1.66, 4.78, 21.5], [0.0, 3.82, 23.16], [-1.63, 4.78, 26.4], [-4.96, 0.94, 28.07], [-1.64, 4.78, 29.75], [-4.26, -2.03, 54.75], [-1.37, 1.56, 53.78], [-0.99, 3.77, 53.16], [-1.0, 0.92, 51.7], [-1.39, 4.47, 50.93], [-1.8, 2.31, 50.18], [-4.27, -2.0, 48.74], [-1.4, 1.61, 47.97], [-1.0, 3.79, 47.21], [-1.0, 0.92, 45.77], [-1.4, 4.47, 45.01], [-1.79, 2.3, 44.24], [-4.27, -2.0, 42.81], [-1.4, 1.61, 42.04], [-1.0, 3.79, 41.28], [-1.0, 0.92, 39.84], [-1.4, 4.47, 39.07], [-1.79, 2.3, 38.31], [-4.28, -2.0, 36.87], [-1.4, 1.6, 36.11], [-0.99, 3.78, 35.34], [-0.99, 0.89, 33.89], [-1.36, 4.42, 33.23], [-1.8, 2.26, 32.37], [-1.78, -0.59, 54.75], [-3.85, 0.13, 53.78], [-3.47, 2.34, 53.16], [-3.48, -0.51, 51.7], [-3.88, 3.04, 50.93], [-4.28, 0.87, 50.18], [-1.79, -0.57, 48.74], [-3.88, 0.18, 47.97], [-3.48, 2.36, 47.21], [-3.48, -0.51, 45.77], [-3.88, 3.04, 45.01], [-4.27, 0.86, 44.24], [-1.79, -0.57, 42.81], [-3.88, 0.18, 42.04], [-3.48, 2.36, 41.28], [-3.48, -0.51, 39.84], [-3.88, 3.04, 39.07], [-4.27, 0.86, 38.31], [-1.79, -0.57, 36.86], [-3.88, 0.17, 36.12], [-3.48, 2.35, 35.37], [-3.46, -0.54, 33.91], [-3.86, 3.0, 33.28], [-4.24, 0.84, 32.39]], "relaxed_positions_A": [[-1.65, 0.96, 6.69], [-3.31, 1.91, 8.35], [-1.65, 0.95, 10.0], [-3.31, 1.91, 13.28], [-1.66, 0.96, 14.94], [-3.31, 1.91, 16.6], [-1.66, 0.96, 19.84], [-3.31, 1.91, 21.5], [-1.66, 0.96, 23.16], [-3.29, 1.94, 26.33], [-1.63, 0.98, 27.98], [-3.3, 1.96, 29.6], [-3.31, 3.82, 6.69], [-4.96, -0.96, 8.35], [-3.31, 3.82, 10.0], [0.0, 1.91, 13.28], [-3.31, -1.91, 14.94], [0.0, 1.91, 16.6], [-3.31, -1.91, 19.84], [0.0, 1.91, 21.5], [-3.31, -1.91, 23.16], [-4.95, -0.92, 26.32], [-3.29, 3.86, 27.96], [-4.94, -0.94, 29.63], [-4.96, 0.96, 6.69], [-1.65, 4.78, 8.35], [-4.96, 0.95, 10.0], [-1.66, 4.78, 13.28], [0.0, 3.82, 14.94], [-1.66, 4.78, 16.6], [0.0, 3.82, 19.84], [-1.66, 4.78, 21.5], [0.0, 3.82, 23.16], [-1.63, 4.81, 26.32], [-4.96, 0.98, 27.99], [-1.64, 4.81, 29.67], [-4.27, -2.06, 54.89], [-1.38, 1.53, 53.92], [-1.0, 3.74, 53.31], [-1.01, 0.89, 51.84], [-1.4, 4.44, 51.07], [-1.81, 2.27, 50.32], [-4.28, -2.04, 48.88], [-1.41, 1.58, 48.12], [-1.01, 3.76, 47.36], [-1.01, 0.89, 45.91], [-1.41, 4.44, 45.15], [-1.8, 2.26, 44.39], [-4.28, -2.04, 42.95], [-1.41, 1.58, 42.18], [-1.01, 3.76, 41.42], [-1.01, 0.89, 39.98], [-1.41, 4.44, 39.22], [-1.8, 2.26, 38.45], [-4.29, -2.03, 37.01], [-1.41, 1.57, 36.25], [-1.01, 3.75, 35.46], [-1.02, 0.87, 34.03], [-1.36, 4.36, 33.37], [-1.8, 2.19, 32.45], [-1.79, -0.63, 54.89], [-3.86, 0.1, 53.92], [-3.48, 2.3, 53.31], [-3.49, -0.54, 51.84], [-3.89, 3.01, 51.07], [-4.29, 0.84, 50.32], [-1.8, -0.6, 48.88], [-3.89, 0.14, 48.12], [-3.49, 2.32, 47.36], [-3.49, -0.55, 45.91], [-3.89, 3.01, 45.15], [-4.28, 0.83, 44.39], [-1.8, -0.6, 42.95], [-3.89, 0.14, 42.18], [-3.49, 2.32, 41.42], [-3.49, -0.55, 39.98], [-3.89, 3.01, 39.22], [-4.28, 0.83, 38.45], [-1.81, -0.6, 37.0], [-3.89, 0.14, 36.25], [-3.5, 2.32, 35.48], [-3.48, -0.55, 34.03], [-3.87, 2.96, 33.4], [-4.24, 0.79, 32.45]], "largest_force_eV_per_A": 0.061}, "run_times": ["structure search with the learned potential PET-MAD and D3 (84 atoms): 172 s on 16 vCPUs (AMD EPYC).", "r²SCAN+rVV10 potentials and edges of a bulk crystal in our DFT code, 2 runs (6 atoms): 5 to 11 s each on 16 vCPUs (AMD EPYC).", "HSE06 band edges of a bulk crystal in our DFT code, 2 runs (6 atoms): 7 to 9 s each on 16 vCPUs (AMD EPYC).", "r²SCAN+rVV10 relaxation of a slab in our DFT code, 3 runs (36 to 84 atoms): 47 to 608 s each on 16 vCPUs (AMD EPYC, Intel Xeon).", "r²SCAN+rVV10 single point of a slab in our DFT code, 3 runs (36 to 84 atoms): 18 to 125 s each on 16 vCPUs (AMD EPYC, Intel Xeon)."]}